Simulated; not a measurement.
{"material": "Fd-3m CoAl₂O₄(100) on Pm-3m SrTiO₃(100)", "family": "junctions of semiconductors and insulators", "design": {"substrate": "SrTiO3", "film": "CoAl2O4", "fit": 1}, "method": "One abrupt interface between two stoichiometric slabs in vacuum, at 0 K, with the film strained to the substrate. Indices are on the axes of each space group's standard setting. Each crystal was relaxed beforehand in r²SCAN+rVV10 in VASP. The learned potential PET-MAD ranked its faces and endings, and with D3 chose the arrangement, and but for magnetic metals and some other magnets set the film's thinning and inner displacements and each slab's far face, which DFT holds as they are. r²SCAN+rVV10 in our DFT code (PAW, 480 eV, dipole correction) relaxed up to 6 Å on each side of the interface, and the same atoms of each slab alone, for up to three pairs of endings. The values are those of the pair with the highest work of separation less the cost of its two cuts, which is the potential's less what the bare slabs gain in DFT. Band edges are those of the unstrained bulk crystals in HSE06, plus any spin–orbit shift from r²SCAN in VASP, lined up by the atoms' potentials in each slab's middle, and followed to the interface along any field there.", "check_against_measurements": {"summary": "The valence offsets were compared with published measurements on 103 pairs, whatever face was measured, and the conduction offsets on 40, many of them derived from measured gaps. They were 0.91 and 0.93 eV off (root mean square). Half of the valence offsets were within 0.38 eV, but 19 missed by over 1 eV, and the worst by 3.9 eV. Sorted afterwards, those with a face that is said to be made neutral by a partly filled plane, or with a warning of a field, did no better than predicting no change, and those with a gap of over 6 eV were about 1.2 eV off. The work and the dipole are unchecked. About a fifth of the library was added after this comparison: most of its magnets, ordered alloys and semimetals, every crystal of over 24 atoms, and those with Pr, Nd or a noble gas.", "properties": {"valence offset": {"bar": "missed, with a mean error in a change of 0.92 eV, against a bar of 0.35 and 1.76 for predicting no change", "least_change_taken_as_resolved": "0.95 eV"}, "conduction offset": {"bar": "missed, with a mean error in a change of 0.70 eV, against a bar of 0.35 and 1.42 for predicting no change", "least_change_taken_as_resolved": "0.95 eV"}}}, "known_limit": "Our DFT code often warns that a k-mesh, which is shifted off Γ, lacks the crystal's symmetry. For 107 bulk crystals with that warning, the HSE06 gaps were within 0.1 eV of VASP's. Its effect on the slabs is untested.", "warnings": ["HSE06 can miss a magnet's gap by over 1 eV. It makes those of iron(III)'s and chromium(III)'s oxides too wide, and those of manganese(II)'s compounds too narrow.", "Nothing tests how far the two crystals would react in time, or whether this interface could be grown. Other faces, endings or oxygen contents can give very different values."], "caution": "Some of these results are doubtful; see the notes after them.", "substrate": {"formula": "SrTiO3", "space_group": "Pm-3m", "lattice_lengths_A": [3.902, 3.902, 3.902], "face": "(100)", "cells_in_the_ending": 1, "outer_planes_before_relaxing": "TiO₂, SrO at 2.0 Å", "on_the_relaxed_bare_face": "each element's outermost atom lies at a depth of 0.0 Å for O, 0.1 Å for Ti and 1.8 Å for Sr", "hse06_gap_eV": 3.34, "r2scan_rvv10_gap_without_spin_orbit_coupling_eV": 2.27, "spin_orbit_coupling_included": true, "bare_ionisation_energy_eV": 7.15, "bare_electron_affinity_eV": 3.81}, "film": {"formula": "CoAl2O4", "space_group": "Fd-3m", "lattice_lengths_A": [8.068, 8.068, 8.068], "face": "(100)", "cells_in_the_ending": 1, "outer_planes_before_relaxing": "AlO₂, Co at 1.1 Å, Al₂O₄ at 2.1 Å (the cut goes through a plane of Al₂O₄, and leaves it partly filled, with AlO₂)", "on_the_relaxed_bare_face": "each element's outermost atom lies at a depth of 0.0 Å for O, 0.7 Å for Al and 1.2 Å for Co", "space_group_note": "The group is that without the spins. The cell was relaxed in a magnetic order of lower symmetry.", "note": "The lattice lengths are the unstrained crystal's, and the bare levels the strained film's.", "hse06_gap_eV": 5.09, "r2scan_rvv10_gap_without_spin_orbit_coupling_eV": 2.26, "spin_orbit_coupling_included": false, "bare_ionisation_energy_eV": 8.12, "bare_electron_affinity_eV": 3.04}, "fit": "1 cell of CoAl₂O₄(100) on 2 of SrTiO₃(100), with [01-1] along [011], in 30.5 Å² and 113 atoms; the film is strained by −3.3% and −3.3% in the plane and +3.5% along its normal", "values": {"valence_offset_eV": 0.39, "conduction_offset_eV": 2.14, "work_of_separation_J_per_m2": 2.31, "shortest_distance_across_A": 1.87, "interface_dipole_eV": 1.37, "alignment": "staggered (type II), with the lower conduction edge in SrTiO₃ and the higher valence edge in CoAl₂O₄"}, "standard_errors": {"valence_offset_eV": 0.01, "conduction_offset_eV": 0.01, "interface_dipole_eV": 0.01}, "definitions": {"valence_offset_eV": "The film's valence edge less the substrate's.", "conduction_offset_eV": "The film's conduction edge less the substrate's.", "work_of_separation_J_per_m2": "The energy to part the interface into two relaxed slabs, with the film still strained.", "shortest_distance_across_A": "The shortest distance between an atom of the substrate and one of the film.", "interface_dipole_eV": "How far joining raises the film's levels against the substrate's, from where a common vacuum level puts them.", "standard_errors": "Rough allowances for tied endings, a field in a slab, charge in r²SCAN's bands or a semimetal's gap on the k-mesh. They aren't statistical, and leave out the method's own error."}, "search": ["the learned potential PET-MAD, with D3's dispersion, relaxed 32 placings of 4 pairs of endings, and has a work of separation of 2.37 J/m² for this one", "SrTiO₃ ends, before relaxing and in one cell of its face, in TiO₂, SrO at 2.0 Å", "CoAl₂O₄ ends, before relaxing and in one cell of its face, in AlO₂, Co at 1.1 Å, Al₂O₄ at 2.1 Å (the cut goes through a plane of Al₂O₄, and leaves it partly filled, with AlO₂)", "the potential has no spin, and was given Zn in place of Co"], "other_endings": ["in the same DFT with CoAl₂O₄ ending in another arrangement of the same planes, which ranks 0.00 J/m² behind: valence offset +0.37 eV, conduction offset +2.12 eV, dipole +1.34 eV and work of separation 2.31 J/m², with a bare ionisation energy of 8.12 eV for CoAl₂O₄ and Al–O nearest across (its joined cell's furthest atom, of O, moved 1.77 Å; less sure, for a rearranged joined cell and a rearranged bare slab)", "in the same DFT with SrTiO₃ ending in SrO, TiO₂ at 2.0 Å, which ranks 0.56 J/m² behind: valence offset +0.15 eV, conduction offset +1.90 eV, dipole +3.68 eV and work of separation 1.76 J/m², with a bare ionisation energy of 4.59 eV for SrTiO₃ and Al–O nearest across (its joined cell's furthest atom, of O, moved 1.09 Å)", "another pair of endings ties with the first, in this ranking or in the potential's alone, so its values could have come first"], "bonding": "shortest distance across 1.87 Å (Al–O, the film's atom first); contacts within 1.17 times their covalent radii and 0.7 Å of both atoms' shortest: Al–O 6.6 per nm² at 1.87 Å, O–Ti 6.6 per nm² at 1.90–1.98 Å", "magnetism": ["bulk CoAl₂O₄ is antiferromagnetic, with 2.6 µB on Co, which came lowest from 2 collinear starts in VASP's r²SCAN before it was relaxed, by 16 meV for each magnetic atom; longer and non-collinear orders weren't tried, and the real crystal's may differ", "in our DFT code's spheres, which differ from VASP's, its magnetic atoms nearest the interface have 2.4 µB on Co, against 2.4 µB on Co at the bare face; inside the slab they have 2.4 µB on Co", "CoAl₂O₄'s cells are counted as magnetic ones, and its slab's moments needn't cancel", "with spins started as in the bulk, the joined cell has 3.0 µB, and its parts 3.0"], "moments_of_the_structures_atoms_bohr_magnetons": [0.0, -0.0, 0.0, -0.0, -0.0, 0.0, 0.0, -0.0, 0.0, 0.0, -0.0, 0.0, -0.0, 0.0, 0.0, 0.0, 0.0, -0.0, 0.0, 0.0, 0.0, 0.0, 0.01, 0.0, 0.01, -0.0, 0.0, 0.0, 0.0, -0.0, 0.0, 0.0, -0.0, 0.0, 0.0, 0.0, 0.0, 0.0, 0.0, 0.0, 0.0, 0.0, 0.0, -0.0, 0.0, 0.0, 0.0, 0.0, -0.0, 0.01, 0.12, 0.0, 0.05, 2.37, -0.05, -0.06, -0.0, -0.0, 0.04, 0.05, -2.41, 0.06, 0.05, 0.0, -0.0, -0.06, -0.06, 2.39, -0.06, -0.06, 0.0, 0.0, 0.06, 0.06, -2.4, 0.06, 0.06, 0.0, 0.0, -0.06, -0.06, 2.4, -0.06, -0.06, 0.0, 0.0, 0.06, 0.06, -2.41, 0.06, 0.06, 0.0, 0.0, -0.06, -0.06, 2.4, -0.05, -0.05, 0.0, 0.0, 0.06, 0.06, -2.4, 0.05, 0.07, -0.0, 0.0, -0.05, -0.07, 2.39, 0.04, 0.0, 0.07], "structure": {"cell_A": [[3.902, 3.902, 0.0], [-3.902, 3.902, 0.0], [0.0, 0.0, 51.84]], "symbols": "Sr O Ti O O Sr O Ti O O Sr O Ti O O Sr O Ti O O Sr O Ti O O Sr O Ti O O Sr O Ti O O Sr O Ti O O Sr O Ti O O Sr O Ti O O O Al O Co O O Al Al O O Co O O Al Al O O Co O O Al Al O O Co O O Al Al O O Co O O Al Al O O Co O O Al Al O O Co O O Al Al O O Co O O Al Al O O Co O Al O", "substrate_atoms": 50, "positions_from_the_learned_potential_A": [[-3.9, 3.9, 6.93], [-1.95, 5.85, 6.72], [1.95, 1.95, 8.62], [-0.0, 1.95, 8.67], [-1.95, 3.9, 8.67], [-3.9, 3.9, 10.68], [-1.95, 5.85, 10.63], [1.95, 1.95, 12.57], [-0.0, 1.95, 12.57], [-1.95, 3.9, 12.57], [0.0, 0.0, 14.52], [1.95, 1.95, 14.52], [1.95, 1.95, 16.47], [-0.0, 1.95, 16.47], [-1.95, 3.9, 16.47], [0.0, 0.0, 18.42], [1.95, 1.95, 18.42], [1.88, 1.96, 20.38], [0.01, 1.97, 20.23], [-1.95, 3.91, 20.39], [0.02, 7.78, 22.29], [1.69, 2.03, 22.36], [1.87, 2.17, 24.33], [0.15, 2.68, 24.82], [-2.07, 3.91, 24.17], [0.0, 3.9, 6.93], [1.95, 5.85, 6.72], [-1.95, 1.95, 8.62], [-0.0, 5.85, 8.67], [1.95, 3.9, 8.67], [0.0, 3.9, 10.68], [1.95, 5.85, 10.63], [1.95, 5.85, 12.57], [-0.0, 5.85, 12.57], [1.95, 3.9, 12.57], [-0.0, 3.9, 14.52], [1.95, 5.85, 14.52], [1.95, 5.85, 16.47], [-0.0, 5.85, 16.47], [1.95, 3.9, 16.47], [-0.0, 3.9, 18.42], [1.95, 5.85, 18.42], [1.93, 5.82, 20.35], [0.02, 5.84, 20.48], [1.97, 3.9, 20.33], [-0.13, 3.87, 22.26], [-1.65, 1.92, 22.28], [1.78, 5.76, 24.14], [0.07, 5.71, 23.79], [2.37, 3.97, 24.26], [2.69, 3.58, 45.12], [1.27, 4.05, 44.4], [-0.35, 4.54, 44.53], [-0.24, 6.53, 43.86], [0.97, 3.49, 42.71], [-0.88, 1.88, 42.88], [0.87, 1.68, 42.44], [-0.97, 3.74, 42.84], [-2.87, 3.74, 42.68], [-1.15, 5.55, 42.38], [2.06, 4.7, 41.59], [-1.1, 3.69, 40.73], [0.99, 1.52, 40.63], [-1.0, 5.54, 40.54], [-2.93, 3.57, 40.54], [3.0, 3.52, 40.39], [0.88, 5.63, 40.39], [-0.06, 2.67, 39.49], [-3.02, 3.5, 38.62], [-0.91, 5.64, 38.62], [0.96, 5.54, 38.46], [2.91, 3.59, 38.46], [1.04, 3.69, 38.3], [-1.07, 1.55, 38.3], [-1.97, 4.57, 37.41], [2.82, 3.67, 36.53], [1.06, 5.47, 36.53], [-0.99, 1.64, 36.37], [0.96, 3.59, 36.37], [-0.9, 3.52, 36.21], [0.87, 1.72, 36.21], [-0.02, 6.52, 35.33], [0.88, 3.5, 34.44], [-0.91, 1.74, 34.44], [0.96, 1.64, 34.28], [-0.99, 3.59, 34.28], [-2.86, 3.69, 34.12], [-1.07, 5.45, 34.12], [1.94, 4.57, 33.24], [-1.08, 3.67, 32.36], [1.06, 1.56, 32.35], [-0.99, 5.54, 32.2], [-2.94, 3.59, 32.2], [3.01, 3.52, 32.04], [0.87, 5.62, 32.04], [-0.05, 2.57, 31.17], [-3.01, 3.51, 30.25], [-0.92, 5.62, 30.25], [0.95, 5.54, 30.14], [2.94, 3.6, 30.11], [1.07, 3.64, 30.04], [-1.1, 1.54, 29.95], [-2.0, 4.6, 28.96], [2.76, 3.68, 28.04], [0.97, 5.4, 28.3], [-1.1, 1.66, 27.92], [0.92, 3.49, 28.22], [-0.84, 3.56, 27.71], [0.72, 1.74, 27.91], [0.01, 6.42, 26.96], [-2.07, 2.17, 26.11], [-1.11, 3.69, 25.77], [-1.25, 5.45, 25.94]], "relaxed_positions_A": [[-3.9, 3.9, 6.93], [-1.95, 5.85, 6.72], [1.95, 1.95, 8.62], [-0.0, 1.95, 8.67], [-1.95, 3.9, 8.67], [-3.9, 3.9, 10.68], [-1.95, 5.85, 10.63], [1.95, 1.95, 12.57], [0.0, 1.95, 12.57], [-1.95, 3.9, 12.57], [0.0, 0.0, 14.52], [1.95, 1.95, 14.52], [1.95, 1.95, 16.47], [0.0, 1.95, 16.47], [-1.95, 3.9, 16.47], [0.0, 0.0, 18.42], [1.95, 1.95, 18.42], [1.88, 1.95, 20.39], [0.01, 1.96, 20.23], [-1.95, 3.91, 20.39], [0.02, 7.78, 22.28], [1.69, 2.02, 22.36], [1.88, 2.15, 24.33], [0.15, 2.69, 24.82], [-2.08, 3.91, 24.19], [0.0, 3.9, 6.93], [1.95, 5.85, 6.72], [-1.95, 1.95, 8.62], [-0.0, 5.85, 8.67], [1.95, 3.9, 8.67], [0.0, 3.9, 10.68], [1.95, 5.85, 10.63], [1.95, 5.85, 12.57], [0.0, 5.85, 12.57], [1.95, 3.9, 12.57], [0.0, 3.9, 14.52], [1.95, 5.85, 14.52], [1.95, 5.85, 16.47], [0.0, 5.85, 16.47], [1.95, 3.9, 16.47], [0.0, 3.9, 18.42], [1.95, 5.85, 18.42], [1.93, 5.82, 20.36], [0.01, 5.85, 20.48], [1.97, 3.9, 20.34], [-0.11, 3.86, 22.25], [-1.66, 1.93, 22.29], [1.77, 5.76, 24.15], [0.06, 5.71, 23.79], [2.37, 3.97, 24.24], [2.69, 3.59, 45.13], [1.28, 4.05, 44.42], [-0.35, 4.55, 44.55], [-0.24, 6.54, 43.88], [0.98, 3.5, 42.73], [-0.88, 1.89, 42.9], [0.88, 1.68, 42.46], [-0.97, 3.75, 42.85], [-2.87, 3.75, 42.7], [-1.14, 5.56, 42.4], [2.07, 4.71, 41.61], [-1.1, 3.69, 40.74], [0.99, 1.53, 40.65], [-1.0, 5.55, 40.55], [-2.93, 3.57, 40.55], [3.0, 3.52, 40.4], [0.88, 5.63, 40.41], [-0.06, 2.67, 39.5], [-3.02, 3.5, 38.63], [-0.91, 5.64, 38.63], [0.96, 5.55, 38.47], [2.91, 3.6, 38.47], [1.04, 3.69, 38.31], [-1.07, 1.55, 38.31], [-1.96, 4.57, 37.43], [2.82, 3.68, 36.55], [1.06, 5.47, 36.55], [-0.99, 1.65, 36.39], [0.96, 3.6, 36.39], [-0.89, 3.52, 36.23], [0.87, 1.73, 36.23], [-0.01, 6.53, 35.34], [0.88, 3.5, 34.46], [-0.91, 1.74, 34.46], [0.96, 1.65, 34.3], [-0.99, 3.6, 34.3], [-2.86, 3.69, 34.14], [-1.07, 5.46, 34.14], [1.94, 4.57, 33.26], [-1.08, 3.68, 32.37], [1.06, 1.57, 32.37], [-0.99, 5.55, 32.21], [-2.94, 3.6, 32.21], [3.01, 3.52, 32.05], [0.87, 5.63, 32.05], [-0.06, 2.57, 31.17], [-3.01, 3.52, 30.26], [-0.92, 5.63, 30.27], [0.95, 5.54, 30.15], [2.94, 3.6, 30.12], [1.07, 3.65, 30.03], [-1.1, 1.54, 29.94], [-1.99, 4.59, 28.95], [2.76, 3.68, 28.04], [0.97, 5.4, 28.3], [-1.1, 1.66, 27.92], [0.92, 3.49, 28.22], [-0.83, 3.55, 27.69], [0.72, 1.74, 27.92], [0.03, 6.43, 26.95], [-2.06, 2.15, 26.11], [-1.11, 3.69, 25.78], [-1.23, 5.46, 25.95]], "largest_force_eV_per_A": 0.041}, "notes_on_the_results": {"warnings": ["CoAl₂O₄'s bare levels, and so the dipole, are those of its partly filled plane, and may be far from a real surface's. So may the line-up, where the crystals hardly bond.", "The joined cell has rearranged, moving an atom of O in CoAl₂O₄ by 1.2 Å, and another search could end elsewhere."]}, "run_times": ["structure search with the learned potential PET-MAD and D3 (113 atoms): 478 s on 16 vCPUs (AMD EPYC).", "r²SCAN+rVV10 potentials and edges of a bulk crystal in our DFT code, 2 runs (5 to 14 atoms): 4 to 10 s each on 16 vCPUs (AMD EPYC).", "HSE06 band edges of a bulk crystal in our DFT code, 2 runs (5 to 14 atoms): 5 to 35 s each on 16 vCPUs (AMD EPYC, Intel Xeon).", "r²SCAN+rVV10 relaxation of a slab in our DFT code, 7 runs (50 to 113 atoms): 70 to 1,672 s each on 16 vCPUs (AMD EPYC).", "r²SCAN+rVV10 single point of a slab in our DFT code, 7 runs (50 to 113 atoms): 17 to 322 s each on 16 vCPUs (AMD EPYC)."]}